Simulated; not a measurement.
{"material": "P2₁/c As₂S₃(010) on P2₁3 RuSi(110)", "family": "junctions of semiconductors and insulators", "design": {"substrate": "RuSi", "film": "As2S3", "fit": 1}, "method": "One abrupt interface between two stoichiometric slabs in vacuum, at 0 K, with the film strained to the substrate. Indices are on the axes of each space group's standard setting. Each crystal was relaxed beforehand in r²SCAN+rVV10 in VASP. The learned potential PET-MAD ranked its faces and endings, and with D3 chose the arrangement, and but for magnetic metals and some other magnets set the film's thinning and inner displacements and each slab's far face, which DFT holds as they are. r²SCAN+rVV10 in our DFT code (PAW, 480 eV, dipole correction) relaxed up to 6 Å on each side of the interface, and the same atoms of each slab alone, for up to three pairs of endings. The values are those of the pair with the highest work of separation less the cost of its two cuts, which is the potential's less what the bare slabs gain in DFT. Band edges are those of the unstrained bulk crystals in HSE06, plus any spin–orbit shift from r²SCAN in VASP, lined up by the atoms' potentials in each slab's middle, and followed to the interface along any field there.", "check_against_measurements": {"summary": "The valence offsets were compared with published measurements on 103 pairs, whatever face was measured, and the conduction offsets on 40, many of them derived from measured gaps. They were 0.91 and 0.93 eV off (root mean square). Half of the valence offsets were within 0.38 eV, but 19 missed by over 1 eV, and the worst by 3.9 eV. Sorted afterwards, those with a face that is said to be made neutral by a partly filled plane, or with a warning of a field, did no better than predicting no change, and those with a gap of over 6 eV were about 1.2 eV off. The work and the dipole are unchecked. About a fifth of the library was added after this comparison: most of its magnets, ordered alloys and semimetals, every crystal of over 24 atoms, and those with Pr, Nd or a noble gas.", "properties": {"valence offset": {"bar": "missed, with a mean error in a change of 0.92 eV, against a bar of 0.35 and 1.76 for predicting no change", "least_change_taken_as_resolved": "0.95 eV"}, "conduction offset": {"bar": "missed, with a mean error in a change of 0.70 eV, against a bar of 0.35 and 1.42 for predicting no change", "least_change_taken_as_resolved": "0.95 eV"}}}, "warnings": ["Nothing tests how far the two crystals would react in time, or whether this interface could be grown. Other faces, endings or oxygen contents can give very different values."], "caution": "Some of these results are doubtful; see the notes after them.", "substrate": {"formula": "RuSi", "space_group": "P2_13", "lattice_lengths_A": [4.701, 4.701, 4.701], "face": "(110)", "cells_in_the_ending": 1, "outer_planes_before_relaxing": "Si, RuSi at 0.6 Å, Ru₂ at 1.4 Å, RuSi at 2.2 Å", "on_the_relaxed_bare_face": "each element's outermost atom lies at a depth of 0.0 Å for Si and 0.5 Å for Ru", "hse06_gap_eV": 0.7, "r2scan_rvv10_gap_without_spin_orbit_coupling_eV": 0.3, "spin_orbit_coupling_included": true, "bare_ionisation_energy_eV": 5.49, "bare_electron_affinity_eV": 4.79}, "film": {"formula": "As2S3", "space_group": "P2_1/c", "lattice_lengths_A": [4.258, 9.609, 12.206], "face": "(010)", "cells_in_the_ending": 1, "outer_planes_before_relaxing": "S₂, As₂S at 0.9 Å, As₂S at 2.0 Å, S₂ at 2.7 Å", "on_the_relaxed_bare_face": "each element's outermost atom lies at a depth of 0.0 Å for S and 0.7 Å for As", "note": "The lattice lengths are the unstrained crystal's, and the bare levels the strained film's.", "hse06_gap_eV": 2.7, "r2scan_rvv10_gap_without_spin_orbit_coupling_eV": 2.06, "spin_orbit_coupling_included": true, "bare_ionisation_energy_eV": 6.26, "bare_electron_affinity_eV": 3.55}, "fit": "2 cells of As₂S₃(010) on 3 of RuSi(110), with [100] along [1-11], in 93.8 Å² and 248 atoms; the film is strained by +0.4% and −4.4% in the plane and +0.7% along its normal", "values": {"valence_offset_eV": -0.9, "conduction_offset_eV": 1.11, "work_of_separation_J_per_m2": 1.24, "shortest_distance_across_A": 2.07, "interface_dipole_eV": -0.13, "alignment": "straddling (type I), with the lower conduction edge in RuSi and the higher valence edge in RuSi"}, "standard_errors": {}, "definitions": {"valence_offset_eV": "The film's valence edge less the substrate's.", "conduction_offset_eV": "The film's conduction edge less the substrate's.", "work_of_separation_J_per_m2": "The energy to part the interface into two relaxed slabs, with the film still strained.", "shortest_distance_across_A": "The shortest distance between an atom of the substrate and one of the film.", "interface_dipole_eV": "How far joining raises the film's levels against the substrate's, from where a common vacuum level puts them."}, "search": ["the learned potential PET-MAD, with D3's dispersion, relaxed 32 placings, and has a work of separation of 1.48 J/m² for this one", "RuSi ends, before relaxing and in one cell of its face, in Si, RuSi at 0.6 Å, Ru₂ at 1.4 Å, RuSi at 2.2 Å", "As₂S₃ ends, before relaxing and in one cell of its face, in S₂, As₂S at 0.9 Å, As₂S at 2.0 Å, S₂ at 2.7 Å"], "other_endings": [], "bonding": "shortest distance across 2.07 Å (S–Si, the film's atom first); contacts within 1.17 times their covalent radii and 0.7 Å of both atoms' shortest: S–Si 6.4 per nm² at 2.07–2.38 Å, S–Ru 8.5 per nm² at 2.29–2.53 Å, As–Ru 4.3 per nm² at 2.42–2.69 Å", "structure": {"cell_A": [[4.701, 6.648, 0.0], [-9.402, 6.648, 0.0], [0.0, 0.0, 56.0]], "symbols": "Si Ru Si Ru Ru Ru Si Si Si Ru Si Ru Ru Ru Si Si Si Ru Si Ru Ru Ru Si Si Si Ru Si Ru Ru Ru Si Si Si Ru Si Ru Ru Ru Si Si Si Ru Si Ru Ru Ru Si Si Si Ru Si Ru Ru Ru Si Si Si Ru Si Ru Ru Ru Si Si Si Ru Si Ru Ru Ru Si Si Si Ru Si Ru Ru Ru Si Si Si Ru Si Ru Ru Ru Si Si Si Ru Si Ru Ru Ru Si Si Si Ru Si Ru Ru Ru Si Si Si Ru Si Ru Ru Ru Si Si Si Ru Si Ru Ru Ru Si Si Si Ru Si Ru Ru Ru Si Si Si Ru Si Ru Ru Ru Si Si Si Ru Si Ru Ru Ru Si Si Si Ru Si Ru Ru Ru Si Si Si Ru Si Ru Ru Ru Si Si Si Ru Si Ru Ru Ru Si Si S S As As S S As As S S S S As As S S As As S S S S As As S S As As S S S S As As S S As As S S S S As As S S As As S S S S As As S S As As S S S S As As S S As As S S S S As As S S As As S S", "substrate_atoms": 168, "positions_from_the_learned_potential_A": [[-1.86, 9.88, 7.19], [-4.18, 9.28, 7.72], [-2.81, 7.29, 7.87], [-5.18, 6.75, 8.46], [-2.8, 11.65, 8.59], [-1.78, 9.07, 9.4], [-5.09, 4.45, 9.13], [-4.26, 8.38, 9.93], [-6.61, 6.61, 10.38], [-4.16, 12.5, 10.98], [-2.75, 10.6, 10.97], [-0.56, 9.98, 11.79], [-2.9, 8.31, 11.86], [-6.49, 5.78, 12.64], [-0.41, 7.73, 12.64], [-4.29, 11.63, 13.22], [-1.94, 9.97, 13.71], [-4.14, 9.17, 14.3], [-2.76, 7.23, 14.3], [-0.56, 6.65, 15.1], [-2.92, 11.63, 15.16], [-1.79, 9.11, 15.96], [-5.11, 4.4, 15.96], [-4.29, 8.31, 16.54], [-1.94, 6.65, 17.04], [-4.14, 12.5, 17.62], [-2.76, 10.56, 17.62], [-0.56, 9.97, 18.42], [-2.92, 8.31, 18.48], [-6.49, 5.78, 19.28], [-0.41, 7.73, 19.28], [-4.29, 11.63, 19.87], [-1.94, 9.97, 20.36], [-4.14, 9.17, 20.95], [-2.76, 7.23, 20.95], [-0.56, 6.65, 21.74], [-2.92, 11.63, 21.81], [-1.79, 9.11, 22.61], [-5.11, 4.4, 22.61], [-4.29, 8.31, 23.19], [-1.94, 6.65, 23.69], [-4.14, 12.5, 24.27], [-2.76, 10.56, 24.27], [-0.56, 9.96, 25.08], [-2.91, 8.31, 25.14], [-6.48, 5.75, 25.88], [-0.39, 7.73, 25.95], [-4.31, 11.66, 26.52], [-1.9, 9.91, 27.06], [-4.15, 9.17, 27.61], [-2.77, 7.25, 27.5], [-0.53, 6.71, 28.41], [-2.87, 11.6, 28.43], [-2.0, 8.92, 29.47], [-5.13, 4.38, 29.02], [-4.3, 8.18, 29.86], [-6.56, 9.88, 7.19], [0.52, 2.63, 7.72], [-7.51, 7.29, 7.87], [4.22, 6.75, 8.46], [1.9, 5.0, 8.59], [-6.48, 9.07, 9.4], [-5.09, 11.1, 9.13], [0.44, 1.73, 9.93], [2.79, 6.61, 10.38], [0.54, 5.86, 10.98], [1.96, 3.95, 10.97], [-5.26, 9.98, 11.79], [-7.6, 8.31, 11.86], [2.92, 5.78, 12.64], [-5.11, 7.73, 12.64], [0.41, 4.99, 13.22], [-6.64, 9.97, 13.71], [0.56, 2.53, 14.3], [-7.46, 7.23, 14.3], [-5.27, 6.65, 15.1], [1.79, 4.99, 15.16], [-6.49, 9.11, 15.96], [-5.11, 11.05, 15.96], [0.41, 1.66, 16.54], [-6.64, 6.65, 17.04], [0.56, 5.85, 17.62], [1.94, 3.91, 17.62], [-5.27, 9.97, 18.42], [-7.62, 8.31, 18.48], [2.92, 5.78, 19.28], [-5.11, 7.73, 19.28], [0.41, 4.99, 19.87], [-6.64, 9.97, 20.36], [0.56, 2.53, 20.95], [-7.46, 7.23, 20.95], [-5.27, 6.65, 21.74], [1.79, 4.99, 21.81], [-6.49, 9.11, 22.61], [-5.11, 11.05, 22.61], [0.41, 1.66, 23.19], [-6.64, 6.65, 23.69], [0.56, 5.85, 24.27], [1.94, 3.91, 24.27], [-5.26, 9.96, 25.07], [-7.62, 8.3, 25.13], [2.86, 5.75, 25.96], [-5.12, 7.71, 25.92], [0.48, 5.04, 26.52], [-6.64, 9.92, 26.99], [0.51, 2.54, 27.54], [-7.54, 7.19, 27.43], [-5.32, 6.68, 28.38], [1.84, 4.85, 28.53], [-6.47, 9.06, 29.3], [-5.09, 11.03, 29.09], [0.59, 1.75, 29.69], [-1.86, 3.23, 7.19], [0.52, 9.28, 7.72], [1.89, 7.29, 7.87], [-0.48, 6.75, 8.46], [-2.8, 5.0, 8.59], [-1.78, 2.42, 9.4], [-0.39, 4.45, 9.13], [0.44, 8.38, 9.93], [-1.91, 6.61, 10.38], [-4.16, 5.86, 10.98], [-2.75, 3.95, 10.97], [-0.56, 3.34, 11.79], [1.8, 8.31, 11.86], [-1.79, 5.78, 12.64], [-0.41, 1.08, 12.64], [-4.29, 4.99, 13.22], [-1.94, 3.32, 13.71], [0.56, 9.17, 14.3], [1.94, 7.23, 14.3], [4.14, 6.65, 15.1], [-2.92, 4.99, 15.16], [-1.79, 2.46, 15.96], [-0.41, 4.4, 15.96], [0.41, 8.31, 16.54], [2.76, 6.65, 17.04], [-4.14, 5.85, 17.62], [-2.76, 3.91, 17.62], [-0.56, 3.32, 18.42], [1.79, 8.31, 18.48], [-1.79, 5.78, 19.28], [-0.41, 1.08, 19.28], [-4.29, 4.99, 19.87], [-1.94, 3.32, 20.36], [0.56, 9.17, 20.95], [1.94, 7.23, 20.95], [4.14, 6.65, 21.74], [-2.92, 4.99, 21.81], [-1.79, 2.46, 22.61], [-0.41, 4.4, 22.61], [0.41, 8.31, 23.19], [2.76, 6.65, 23.69], [-4.14, 5.85, 24.27], [-2.76, 3.91, 24.27], [-0.57, 3.34, 25.06], [1.79, 8.3, 25.15], [-1.75, 5.78, 25.88], [-0.47, 1.05, 25.88], [-4.26, 5.01, 26.5], [-1.95, 3.25, 27.02], [0.55, 9.24, 27.63], [1.87, 7.17, 27.72], [4.09, 6.65, 28.35], [-2.84, 5.04, 28.42], [-1.81, 2.41, 29.43], [-0.5, 4.36, 28.87], [0.6, 8.32, 29.96], [-4.03, 8.71, 48.81], [0.12, 5.79, 48.71], [-4.5, 10.83, 48.1], [2.28, 6.05, 48.0], [-0.68, 9.03, 47.8], [2.84, 4.04, 47.04], [-5.95, 4.39, 46.82], [-3.36, 2.54, 46.76], [-3.41, 10.76, 46.14], [1.84, 7.06, 46.01], [-1.15, 8.88, 43.98], [-5.36, 11.86, 43.8], [-0.68, 6.76, 43.23], [1.91, 4.92, 43.09], [-6.9, 5.25, 42.98], [1.33, 6.92, 42.11], [-1.62, 9.91, 41.99], [-4.21, 11.75, 41.86], [-4.18, 3.54, 41.28], [0.03, 0.57, 41.1], [-4.14, 8.59, 39.14], [0.08, 5.62, 38.95], [-4.61, 10.71, 38.39], [2.21, 5.91, 38.25], [-0.74, 8.89, 38.14], [-6.61, 10.56, 37.26], [-1.32, 10.89, 37.15], [1.27, 9.05, 37.02], [-3.46, 10.6, 36.45], [1.73, 6.93, 36.26], [-0.91, 8.75, 34.47], [-5.53, 11.01, 33.55], [-0.74, 6.69, 33.54], [1.7, 4.36, 32.95], [-7.36, 5.92, 32.28], [0.78, 7.09, 31.89], [-2.83, 9.28, 31.87], [-4.35, 11.17, 31.59], [-0.4, 10.07, 30.99], [3.82, 7.23, 30.65], [-6.38, 5.38, 48.81], [-2.23, 2.46, 48.71], [-6.85, 7.51, 48.1], [-0.07, 2.73, 48.0], [-3.03, 5.7, 47.8], [0.49, 0.72, 47.04], [-3.6, 7.71, 46.82], [-1.01, 5.86, 46.76], [-5.76, 7.43, 46.14], [-0.51, 3.74, 46.01], [-3.5, 5.55, 43.98], [-7.71, 8.54, 43.8], [-3.03, 3.43, 43.23], [-0.45, 1.6, 43.09], [-4.55, 8.58, 42.98], [-1.03, 3.59, 42.11], [-3.97, 6.58, 41.99], [-6.56, 8.43, 41.86], [-1.83, 6.87, 41.28], [2.38, 3.9, 41.1], [-6.5, 5.27, 39.14], [-2.27, 2.3, 38.95], [-6.96, 7.39, 38.39], [-0.14, 2.59, 38.25], [-3.09, 5.57, 38.14], [-8.96, 7.23, 37.26], [-3.68, 7.57, 37.15], [-1.08, 5.73, 37.02], [-5.81, 7.28, 36.45], [-0.62, 3.61, 36.26], [-3.78, 5.01, 34.47], [1.18, 2.27, 33.59], [-3.66, 2.94, 33.56], [-1.01, 1.94, 33.11], [-4.53, 7.7, 32.2], [-1.54, 3.52, 31.58], [-3.03, 5.92, 32.46], [-6.99, 6.62, 30.16], [-2.07, 6.56, 30.08], [1.58, 3.79, 30.63]], "relaxed_positions_A": [[-1.86, 9.88, 7.19], [-4.18, 9.28, 7.72], [-2.81, 7.29, 7.87], [-5.18, 6.75, 8.46], [-2.8, 11.65, 8.59], [-1.78, 9.07, 9.4], [-5.09, 4.45, 9.13], [-4.26, 8.38, 9.93], [-6.61, 6.61, 10.38], [-4.16, 12.5, 10.98], [-2.75, 10.6, 10.97], [-0.56, 9.98, 11.79], [-2.9, 8.31, 11.86], [-6.49, 5.78, 12.64], [-0.41, 7.73, 12.64], [-4.29, 11.63, 13.22], [-1.94, 9.97, 13.71], [-4.14, 9.17, 14.3], [-2.76, 7.23, 14.3], [-0.56, 6.65, 15.1], [-2.92, 11.63, 15.16], [-1.79, 9.11, 15.96], [-5.11, 4.4, 15.96], [-4.29, 8.31, 16.54], [-1.94, 6.65, 17.04], [-4.14, 12.5, 17.62], [-2.76, 10.56, 17.62], [-0.56, 9.97, 18.42], [-2.92, 8.31, 18.48], [-6.49, 5.78, 19.28], [-0.41, 7.73, 19.28], [-4.29, 11.63, 19.87], [-1.94, 9.97, 20.36], [-4.14, 9.17, 20.95], [-2.76, 7.23, 20.95], [-0.56, 6.65, 21.74], [-2.92, 11.63, 21.81], [-1.79, 9.11, 22.61], [-5.11, 4.4, 22.61], [-4.29, 8.31, 23.19], [-1.94, 6.65, 23.69], [-4.14, 12.5, 24.27], [-2.76, 10.56, 24.27], [-0.57, 9.98, 25.06], [-2.91, 8.31, 25.13], [-6.49, 5.78, 25.88], [-0.4, 7.74, 25.94], [-4.3, 11.67, 26.54], [-1.86, 9.89, 27.1], [-4.11, 9.15, 27.6], [-2.75, 7.26, 27.6], [-0.55, 6.75, 28.51], [-2.86, 11.57, 28.45], [-2.1, 8.92, 29.6], [-5.15, 4.35, 29.06], [-4.37, 8.2, 29.93], [-6.56, 9.88, 7.19], [0.52, 2.63, 7.72], [-7.51, 7.29, 7.87], [4.22, 6.75, 8.46], [1.9, 5.0, 8.59], [-6.48, 9.07, 9.4], [-5.09, 11.1, 9.13], [0.44, 1.73, 9.93], [2.79, 6.61, 10.38], [0.54, 5.86, 10.98], [1.96, 3.95, 10.97], [-5.26, 9.98, 11.79], [-7.6, 8.31, 11.86], [2.92, 5.78, 12.64], [-5.11, 7.73, 12.64], [0.41, 4.99, 13.22], [-6.64, 9.97, 13.71], [0.56, 2.53, 14.3], [-7.46, 7.23, 14.3], [-5.27, 6.65, 15.1], [1.79, 4.99, 15.16], [-6.49, 9.11, 15.96], [-5.11, 11.05, 15.96], [0.41, 1.66, 16.54], [-6.64, 6.65, 17.04], [0.56, 5.85, 17.62], [1.94, 3.91, 17.62], [-5.27, 9.97, 18.42], [-7.62, 8.31, 18.48], [2.92, 5.78, 19.28], [-5.11, 7.73, 19.28], [0.41, 4.99, 19.87], [-6.64, 9.97, 20.36], [0.56, 2.53, 20.95], [-7.46, 7.23, 20.95], [-5.27, 6.65, 21.74], [1.79, 4.99, 21.81], [-6.49, 9.11, 22.61], [-5.11, 11.05, 22.61], [0.41, 1.66, 23.19], [-6.64, 6.65, 23.69], [0.56, 5.85, 24.27], [1.94, 3.91, 24.27], [-5.26, 9.97, 25.08], [-7.61, 8.31, 25.12], [2.88, 5.77, 25.94], [-5.1, 7.72, 25.92], [0.44, 5.0, 26.51], [-6.65, 9.96, 26.97], [0.53, 2.53, 27.51], [-7.56, 7.18, 27.46], [-5.33, 6.69, 28.38], [1.78, 4.89, 28.48], [-6.45, 9.12, 29.19], [-5.03, 11.04, 29.23], [0.58, 2.1, 29.77], [-1.86, 3.23, 7.19], [0.52, 9.28, 7.72], [1.89, 7.29, 7.87], [-0.48, 6.75, 8.46], [-2.8, 5.0, 8.59], [-1.78, 2.42, 9.4], [-0.39, 4.45, 9.13], [0.44, 8.38, 9.93], [-1.91, 6.61, 10.38], [-4.16, 5.86, 10.98], [-2.75, 3.95, 10.97], [-0.56, 3.34, 11.79], [1.8, 8.31, 11.86], [-1.79, 5.78, 12.64], [-0.41, 1.08, 12.64], [-4.29, 4.99, 13.22], [-1.94, 3.32, 13.71], [0.56, 9.17, 14.3], [1.94, 7.23, 14.3], [4.14, 6.65, 15.1], [-2.92, 4.99, 15.16], [-1.79, 2.46, 15.96], [-0.41, 4.4, 15.96], [0.41, 8.31, 16.54], [2.76, 6.65, 17.04], [-4.14, 5.85, 17.62], [-2.76, 3.91, 17.62], [-0.56, 3.32, 18.42], [1.79, 8.31, 18.48], [-1.79, 5.78, 19.28], [-0.41, 1.08, 19.28], [-4.29, 4.99, 19.87], [-1.94, 3.32, 20.36], [0.56, 9.17, 20.95], [1.94, 7.23, 20.95], [4.14, 6.65, 21.74], [-2.92, 4.99, 21.81], [-1.79, 2.46, 22.61], [-0.41, 4.4, 22.61], [0.41, 8.31, 23.19], [2.76, 6.65, 23.69], [-4.14, 5.85, 24.27], [-2.76, 3.91, 24.27], [-0.58, 3.34, 25.04], [1.79, 8.3, 25.13], [-1.76, 5.81, 25.93], [-0.45, 1.05, 25.91], [-4.29, 5.02, 26.52], [-1.97, 3.32, 26.97], [0.53, 9.24, 27.58], [1.91, 7.17, 27.71], [4.16, 6.63, 28.39], [-2.89, 5.05, 28.46], [-1.86, 2.32, 29.17], [-0.56, 4.35, 28.98], [0.66, 8.33, 30.01], [-3.49, 8.85, 49.51], [0.67, 5.94, 49.41], [-3.96, 10.98, 48.81], [2.82, 6.2, 48.7], [-0.14, 9.17, 48.51], [3.39, 4.19, 47.75], [-5.41, 4.53, 47.52], [-2.82, 2.69, 47.46], [-2.87, 10.9, 46.85], [2.38, 7.21, 46.72], [-0.61, 9.02, 44.68], [-4.82, 12.01, 44.51], [-0.14, 6.9, 43.93], [2.45, 5.07, 43.8], [-6.36, 5.4, 43.68], [1.87, 7.06, 42.81], [-1.08, 10.05, 42.7], [-3.67, 11.9, 42.57], [-3.64, 3.69, 41.99], [0.57, 0.72, 41.81], [-3.6, 8.74, 39.85], [0.62, 5.77, 39.66], [-4.07, 10.86, 39.09], [2.76, 6.06, 38.96], [-0.2, 9.04, 38.84], [-6.07, 10.71, 37.97], [-0.78, 11.04, 37.86], [1.81, 9.2, 37.72], [-2.92, 10.75, 37.15], [2.27, 7.08, 36.97], [-0.13, 8.94, 35.1], [-5.08, 11.07, 34.06], [0.25, 6.88, 34.13], [2.19, 4.51, 33.4], [-7.16, 6.05, 32.3], [1.17, 7.38, 32.13], [-2.82, 9.18, 32.03], [-4.15, 11.23, 31.93], [-0.34, 10.04, 31.02], [3.94, 7.45, 30.69], [-5.84, 5.53, 49.51], [-1.68, 2.61, 49.41], [-6.31, 7.65, 48.81], [0.47, 2.87, 48.7], [-2.49, 5.85, 48.51], [1.03, 0.86, 47.75], [-3.06, 7.86, 47.52], [-0.47, 6.01, 47.46], [-5.22, 7.58, 46.85], [0.03, 3.88, 46.72], [-2.96, 5.7, 44.68], [-7.17, 8.68, 44.51], [-2.49, 3.58, 43.93], [0.1, 1.74, 43.8], [-4.01, 8.72, 43.68], [-0.48, 3.74, 42.81], [-3.43, 6.73, 42.7], [-6.02, 8.57, 42.57], [-1.29, 7.02, 41.99], [2.92, 4.04, 41.81], [-5.95, 5.42, 39.85], [-1.73, 2.45, 39.66], [-6.42, 7.53, 39.09], [0.4, 2.74, 38.96], [-2.55, 5.71, 38.84], [-8.42, 7.38, 37.97], [-3.13, 7.71, 37.86], [-0.54, 5.87, 37.72], [-5.27, 7.43, 37.15], [-0.08, 3.76, 36.97], [-2.89, 5.16, 35.18], [1.41, 2.67, 34.31], [-3.28, 3.36, 33.86], [-0.73, 2.51, 33.42], [-4.75, 7.95, 32.06], [-0.94, 4.4, 32.29], [-2.04, 6.21, 33.37], [-7.04, 6.66, 30.1], [-2.05, 6.56, 30.23], [1.67, 3.84, 30.64]], "largest_force_eV_per_A": 0.037}, "notes_on_the_results": {"warnings": ["Alone, the slab of RuSi has states deep in its gap, as a face that isn't fully reconstructed does. Its bare levels, the dipole and the work may therefore be far from a real surface's, and so may the line-up where the crystals hardly bond.", "The joined cell has next to no gap in r²SCAN, so the offsets depend on how the states there are filled.", "The joined cell has rearranged, moving an atom of As in As₂S₃ by 3.5 Å, and another search could end elsewhere.", "The crystals have begun to react or mix, and the values include that. These atoms have lost at least half of their shortest bonds to their own crystal, and are bonded to the other: 5 S of As₂S₃ (from As to Si), 1 As of As₂S₃ (from S to Ru) and 1 S of As₂S₃ (from As to Ru)."]}, "run_times": ["structure search with the learned potential PET-MAD and D3 (248 atoms): 1,059 s on 16 vCPUs (AMD EPYC).", "r²SCAN+rVV10 potentials and edges of a bulk crystal in our DFT code, 2 runs (8 to 20 atoms): 6 to 8 s each on 16 vCPUs (AMD EPYC).", "HSE06 band edges of a bulk crystal in our DFT code, 2 runs (8 to 20 atoms): 9 to 20 s each on 16 vCPUs (AMD EPYC).", "r²SCAN+rVV10 relaxation of a slab in our DFT code, 4 runs (80 to 248 atoms): 76 to 3,884 s each on 16 vCPUs (AMD EPYC, Intel Xeon).", "r²SCAN+rVV10 single point of a slab in our DFT code, 3 runs (80 to 248 atoms): 44 to 714 s each on 16 vCPUs (AMD EPYC)."]}